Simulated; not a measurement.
{"series": "Adsorption of oxidants on Ge(111), with one H on each top Ge atom", "what_changes": "the oxidant", "about": "These values are gathered from the members' own records, and the series may have further members that aren't given here. A pair of members is compared in the methods that have both. The methods disagree on it if two put it in opposite orders, each by more than any stated margin, and it's otherwise too close to tell if one is within that margin. Signs are counted likewise. A percentage is null where the mean size is within the margin. Agreement between methods doesn't show that they're right.", "quantities": [{"quantity": "adsorption energy, in eV", "methods_and_checks": ["Plane-wave PAW DFT, with one adsorbate in a periodic slab's cell. A learned potential proposed the poses, r²SCAN+rVV10 relaxed the best, and the other functionals took its lowest structure, which they relaxed again on metals and left as it was elsewhere, so another form may be lower in them. Each value is for the lowest structure found in which the adsorbate stays whole, counted from the clean slab and the free adsorbate, and is negative for binding. A member that reacted in every start, or in effect in its lowest structure, is missing. Reactions weren't searched for and no barrier was calculated, so a member with no remark on a lower product may be only metastable too. Members can also differ in their cell, as each one's coverage shows, and unlike surfaces in their slab's thickness and in how fully they're ended."], "members": [{"member": "H2O", "note": "0.8 per nm²; no bond to the surface; its class is unchecked against measurements", "r²SCAN+rVV10": -0.13, "rev-vdW-DF2": -0.09, "RPBE-D3": -0.1, "HSE06-D3": -0.11, "ωB97M-V": -0.13}, {"member": "O2", "note": "0.8 per nm²; no bond to the surface; the search also met a lower product of a reaction, at -1.56 eV in r²SCAN+rVV10; its class is unchecked against measurements", "r²SCAN+rVV10": -0.07, "rev-vdW-DF2": -0.07, "RPBE-D3": -0.07, "HSE06-D3": -0.08, "ωB97M-V": -0.08}, {"member": "O3", "note": "0.8 per nm²; O bonded to the surface's Ge at 1.93 Å; this state may have a partly filled band, so its energy may depend more than usual on the coverage; the search also met a lower product of a reaction, at -4.70 eV in r²SCAN+rVV10; its class is unchecked against measurements; its own record has a doubt", "r²SCAN+rVV10": -0.8, "rev-vdW-DF2": -0.77, "RPBE-D3": -0.55, "HSE06-D3": -0.43, "ωB97M-V": -0.13}], "agreement": {"margin": 0.05, "all methods": {"on_each_member's_sign": {"agree": 3, "disagree": 0}, "on_each_pair's_order": {"agree": 0, "disagree": 0, "too_close_to_tell": 3}}, "rev-vdW-DF2 against r²SCAN+rVV10": {"on_each_member's_sign": {"agree": 3, "disagree": 0}, "on_each_pair's_order": {"agree": 2, "disagree": 0, "too_close_to_tell": 1}, "mean_difference": 0.0233, "mean_absolute_difference_as_percent_of_the_mean_size": 7.0, "mean_absolute_difference_in_changes_between_members_as_percent_of_their_mean_size": 5.5}, "RPBE-D3 against r²SCAN+rVV10": {"on_each_member's_sign": {"agree": 3, "disagree": 0}, "on_each_pair's_order": {"agree": 2, "disagree": 0, "too_close_to_tell": 1}, "mean_difference": 0.0933, "mean_absolute_difference_as_percent_of_the_mean_size": 28.0, "mean_absolute_difference_in_changes_between_members_as_percent_of_their_mean_size": 34.2}, "HSE06-D3 against r²SCAN+rVV10": {"on_each_member's_sign": {"agree": 3, "disagree": 0}, "on_each_pair's_order": {"agree": 2, "disagree": 0, "too_close_to_tell": 1}, "mean_difference": 0.127, "mean_absolute_difference_as_percent_of_the_mean_size": 40.0, "mean_absolute_difference_in_changes_between_members_as_percent_of_their_mean_size": 52.1}, "ωB97M-V against r²SCAN+rVV10": {"on_each_member's_sign": {"agree": 3, "disagree": 0}, "on_each_pair's_order": {"agree": 0, "disagree": 0, "too_close_to_tell": 3}, "mean_difference": 0.22, "mean_absolute_difference_as_percent_of_the_mean_size": 68.0, "mean_absolute_difference_in_changes_between_members_as_percent_of_their_mean_size": 93.2}}}]}